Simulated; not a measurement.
{"formula": "Y2RuIrGe2", "space_group": "Pmc2_1", "property": "plasma frequency and Fermi velocity", "method": {"name": "r²SCAN", "program": "The DFT code and BoltzTraP2 26.3.1", "known_error": "In our tests on 28 metals, its plasma frequencies missed the measured ones by 13% in the median and were mostly too high, most of all in the magnets Fe and FeSn, at 1.7 and 2.6 times the measured."}, "notes": ["BoltzTraP2 interpolated the bands from 1078 irreducible k-points. The sums over the Fermi surface are at 300 K, without spin–orbit coupling. The plasma frequency is Drude's, unscreened. All electrons are taken to have one mean free path λ, which isn't calculated. Correlations that make electrons heavier are left out."], "values": {"plasma_frequency_eV": 2.32, "rms_fermi_velocity_1e5_m_per_s": 2.95, "resistivity_times_mean_free_path_1e-16_ohm_m2": 29.1, "lowest_plasma_frequency_eV": 1.59, "highest_plasma_frequency_eV": 2.96, "resistivity_times_mean_free_path_along_best_axis_1e-16_ohm_m2": 17.4, "resistivity_times_mean_free_path_along_worst_axis_1e-16_ohm_m2": 54.3}, "structure": {"cell": {"a": 4.352, "b": 7.381, "c": 6.97}, "sites": [["Y", "2a", 0, 0.059, 0], ["Y", "2b", 0.5, 0.4415, 0.0129], ["Ru", "2a", 0, 0.312, 0.66], ["Ir", "2b", 0.5, 0.186, 0.3481], ["Ge", "2a", 0, 0.3622, 0.3035], ["Ge", "2b", 0.5, 0.1452, 0.7105]], "relaxed_in": "r²SCAN", "starting_structure": "a guess, made by putting other elements into another crystal's structure, and relaxing or resizing it with learned potentials"}, "ground_state": {"method": "r²SCAN", "program": "dft", "energy_above_hull_meV_per_atom": 15, "magnetic_order": "none"}, "notes_on_the_results": {"notes": ["The plasma frequency is 2.96 eV along a, 2.19 along b and 1.59 along c, with a root mean square of 2.32. On their own k-mesh, these sums have 0.44 states per eV and atom at the Fermi level.", "The resistivity times λ is 17.4 × 10⁻¹⁶ Ω m² along a, 37.2 along b and 54.3 along c, with a harmonic mean of 29.1."]}, "run_times": {"this_property": ["r²SCAN single point with band energies, 7 runs (12 atoms, 192 k-points): from 12 s (bands at 69 k-points) to 60 s (bands at 1,078 k-points) on 16 vCPUs (AMD EPYC), summing to 3.9 min.", "BoltzTraP2, band interpolation and Boltzmann transport, 4 runs (12 atoms, 6 bands): from 4 s (69 irreducible k-points) to 10 s (1,078 irreducible k-points) on 4 vCPUs (AMD EPYC), summing to 23 s.", "Together these used 63 vCPU-minutes."]}}